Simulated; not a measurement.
{"formula": "CmIrH6", "space_group": "R-3m", "property": "effective masses", "method": {"name": "r²SCAN without spin–orbit coupling or phonons, as the bare bands' conductivity masses, averaged over each edge's carriers at 300 K", "program": "The DFT code and BoltzTraP2 26.3.1", "known_error": "We have no test on magnets or on f bands, whose masses depend strongly on the functional."}, "notes": ["A carrier's mass is the harmonic mean over directions.", "The distance to the next band is the least at one k-point, among the states within 0.1 eV of the edge.", "The masses are averaged over magnetic domains.", "The moments are held in their order, which a real crystal may have lost at 300 K. Another order, even of nearly the same energy, can halve or double a heavy mass.", "In reality an actinide's 5f bands are much changed by spin–orbit coupling and by correlation, which are left out, so the figures for any edge that is made of them are only a rough guide.", "The remaining notes are on the crystal's structure and ground state.", "Nearly all the compounds of Cm from which the hull is built are copies of like elements' compounds, so a missing competing phase is likelier than usual.", "The gap in r²SCAN is typically 20 to 30% too narrow, by our tests.", "With spin–orbit coupling a gap in r²SCAN is usually too narrow, so it needn't be nearer the real one than the gap without.", "r²SCAN can choose the wrong magnetic order, or give one to a crystal that really has none."], "structure": {"cell": {"a": 4.536, "c": 11.808}, "sites": [["Cm", "3a", 0, 0, 0], ["Ir", "3b", 0, 0, 0.5], ["H", "18h", 0.1585, 0.8415, 0.244]], "relaxed_in": "r²SCAN", "starting_structure": "a guess, made by putting other elements into another crystal's structure, with its cell estimated from like compounds, by learned potentials and a fit to DFT's volumes"}, "values": {"electron_mass_mₑ": 1.6, "electron_masses_by_direction_mₑ": {"in the ab plane": 1.4, "along c": 2.6}, "electron_density_of_states_mass_mₑ": 1.7, "effective_density_of_conduction_states_at_300_K_per_cm3": 5.7e+19, "distance_to_the_next_conduction_band_of_its_spin_eV": 0.3, "hole_mass_mₑ": 0.48, "hole_masses_by_direction_mₑ": {"in the ab plane": 0.53, "along c": 0.4}, "hole_density_of_states_mass_mₑ": 0.58, "effective_density_of_valence_states_at_300_K_per_cm3": 1.1e+19, "distance_to_the_next_valence_band_of_its_spin_eV": 0.01}, "ground_state": {"method": "r²SCAN", "program": "dft", "energy_above_hull_meV_per_atom": 0, "magnetic_order": "antiferromagnetic"}, "notes_on_the_results": {"notes": ["The magnetic cell is twice as large as the crystal's primitive cell. That folds the bands, so the next band can be the same one, brought from another wavevector."]}, "run_times": {"this_property": ["r²SCAN single point with band energies, 5 runs (16 atoms, 256 k-points, spin-polarised): from 19 s (bands at 108 k-points) to 54 s (bands at 320 k-points) on 16 vCPUs (Intel Xeon), summing to 2.7 min.", "BoltzTraP2, band interpolation and Boltzmann transport (16 atoms, 16 bands, 626 irreducible k-points): 12 s on 4 vCPUs (Intel Xeon).", "Together these used 44 vCPU-minutes."]}}